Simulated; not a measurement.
{"property": "nucleation of a metal on a surface: a small cluster, flat against heaped", "metal": "Cu", "atoms": 6, "substrate": "bare TiN(111), ending in Ti", "series": ["Cu clusters on bare TiN(111), ending in Ti, by the number of atoms", "Clusters of 6 atoms on bare TiN(111), ending in Ti, by the metal", "Clusters of 6 Cu atoms, by the substrate"], "slab": "The slab was cut from the bulk crystal, with 7 atomic layers, of which 4 are Ti. The lowest 3 are held at the bulk's places. A held layer of O covers its back. Its cell has 96 atoms. This slab's lowest state is magnetic in r²SCAN+rVV10, and more weakly so in RPBE, which wasn't checked against a measurement.", "method": "Plane-wave PAW DFT, with a dipole correction, a 3×3 k-mesh and 0.15 eV of Gaussian smearing, from which the energies are extrapolated to none. PBEsol (cutoff 510 eV) chose the structures. r²SCAN+rVV10 (570 eV) and RPBE (510 eV) relaxed those again wherever they give a value, with no wider search. All are on r²SCAN+rVV10's lattice. In the DFT code each final energy had a search for lower electronic states with collinear spins, which doesn't try every magnetic order. There is no spin–orbit, zero-point or thermal term, and no vibrations were calculated. The free atom is in each method's lowest state, which needn't be the real atom's.", "search": "The learned potentials PET-MAD-S v1.6.0 and PET-OMat-S v1.0.0 (with D3) and a third one relaxed 490 random, grown and altered starts, and any that split or came within 4.3 Å of its periodic image was dropped. PBEsol at 450 eV on a 2×2 k-mesh shifted off Γ began to relax 24 of their low structures, and went on with 8, of which 4 had the full settings. A potential also chose some of the relaxations' steps, but every structure here ends on DFT's own forces (at most 0.06 eV/Å, or 0.08 in the other relaxed methods).", "definitions": "A cluster is heaped if an atom sits on top of others, or stands over 1.2 Å above one and clearly further from the slab, so an upright one counts. Any other is called flat, and can be tilted, puckered or even three-dimensional. Either may be a saddle. One under which a bond of the slab has parted counts apart, as reacted. Reactions, alloying and defects weren't searched for. But for their difference, the energies are of the lower of flat and heaped, and a positive binding is a gain.", "known_errors": "This method missed our own marks against measurements. In r²SCAN+rVV10, dimers' binding on metals had a median error of 47% (0.09 eV; always guessing the measured median gives 34%), too strong in 6 of 14, with the right sign in 10 of 11 changes over 0.1 eV. Lone atoms' binding, nearly all on metals, had a median error of 26% (0.53 eV; always guessing the measured median gives 15%), too strong in 21 of 26, with the right sign in 48 of 62 changes over 0.1 eV. Whether the flat cluster of six is the lower gave the observed wetting in 50 of 59 pairs, and wrongly said 'wets' in 9 and 'does not wet' in 0, while guessing that metals alone are wetted gets 50. No nitride, silica or passivated face was among these. A search of twice the effort from another seed, on 25 random pairs of this sort, ended over 0.1 eV lower for 8 of 129 structures and as much higher for 1 (by at most 1.2 eV, or 11% of that one's binding against free atoms). It found 6 forms that the first hadn't, and missed 3. With a denser mesh (and a metal one layer thicker) or a wider sheet, the binding per atom of 12 clusters of four against free atoms moved by at most 0.09 eV (2%). Heaped less flat moved by at most 0.11 eV (10% of its mean size), but for one case whose new search missed the lowest heap, by 2.0 eV.", "doubts": ["Some of these results are doubtful; see the notes after them."], "energies_eV": {"heaped less flat, for the whole cluster (positive if flat is lower)": {"PBEsol": 1.27, "r²SCAN+rVV10": 1.13, "RPBE": 1.04}, "binding per atom, against lone adatoms": {"PBEsol": 0.29, "r²SCAN+rVV10": 0.3, "RPBE": 0.17}, "binding of the last atom, against a lone adatom": {"PBEsol": 0.42, "r²SCAN+rVV10": 0.39, "RPBE": 0.24}, "energy per atom over the bulk metal": {"PBEsol": -0.06, "r²SCAN+rVV10": 0.02, "RPBE": -0.23}, "binding per atom, against free atoms": {"PBEsol": 4.13, "r²SCAN+rVV10": 4.12, "RPBE": 3.27}, "binding against two clusters, of 4 and 2 atoms": {"PBEsol": 0.56, "r²SCAN+rVV10": 0.48, "RPBE": 0.32}, "binding against two clusters, of 3 and 3 atoms": {"PBEsol": 0.51, "r²SCAN+rVV10": 0.37, "RPBE": 0.27}}, "agreement_on_the_sign": {"heaped less flat, for the whole cluster (positive if flat is lower)": "all 3 methods agree", "binding per atom, against lone adatoms": "all 3 methods agree"}, "structures_in_PBEsol": {"surface_cell_ang": [[10.35, 0.0], [-5.17, 8.96]], "flat": {"shape": "planar", "raised_atoms": 0, "distances_between_neighbours_ang": [2.55, 2.55, 2.55, 2.63, 2.63, 2.63, 2.63, 2.63, 2.63], "each_atom's_nearest_in_the_slab_ang": ["Ti 2.56, Ti 2.57, Ti 2.75", "Ti 2.57, Ti 2.57, Ti 2.75", "Ti 2.56, Ti 2.57, Ti 2.75", "Ti 2.37, Ti 2.73, Ti 2.73", "Ti 2.37, Ti 2.73, Ti 2.73", "Ti 2.37, Ti 2.73, Ti 2.73"], "heights_over_the_clean_slab's_highest_atom_but_H_ang": [1.96, 1.96, 1.96, 1.93, 1.93, 1.93], "largest_move_of_a_slab_atom_but_H_ang": 0.06, "bader_charge_e": -3.24, "atoms'_Hirshfeld_moments_muB": [0.0, 0.0, 0.0, 0.0, 0.0, 0.0], "moment_of_the_cell_muB": 0.0, "work_function_eV": 4.15, "binding_within_the_cluster_lifted_off_and_frozen_eV": 11.38, "binding_of_that_frozen_cluster_to_the_slab_eV": 13.41, "distance_to_its_periodic_image_ang": 5.8, "atoms_from_its_middle_ang": ["Cu 0.74 1.27 0.02", "Cu -1.47 0.00 0.02", "Cu 0.74 -1.27 0.01", "Cu -1.52 2.63 -0.01", "Cu -1.52 -2.63 -0.02", "Cu 3.03 0.00 -0.01"], "nearest_slab_atoms_ang": ["Ti 1.71 0.00 -1.99", "Ti -0.85 1.48 -1.99", "Ti -0.86 -1.48 -1.99", "Ti -3.43 -2.98 -1.93", "Ti -0.87 -4.46 -1.93", "Ti 4.29 1.48 -1.92", "Ti -3.43 2.98 -1.92", "Ti -0.87 4.46 -1.92", "Ti 4.30 -1.48 -1.92", "Ti 1.71 2.97 -1.91", "Ti 1.71 -2.97 -1.91", "Ti -3.43 0.00 -1.91"]}, "heaped": {"shape": "three-dimensional", "raised_atoms": 1, "distances_between_neighbours_ang": [2.35, 2.4, 2.4, 2.54, 2.54, 2.59, 2.6, 2.61, 2.61, 2.62], "each_atom's_nearest_in_the_slab_ang": ["Ti 2.49, Ti 2.67, Ti 2.77", "Ti 2.49, Ti 2.54, Ti 2.85", "Ti 2.57, Ti 2.65, Ti 2.65", "Ti 2.49, Ti 2.67, Ti 2.77", "Ti 2.49, Ti 2.54, Ti 2.85", "Ti 3.85"], "heights_over_the_clean_slab's_highest_atom_but_H_ang": [1.99, 1.95, 1.95, 1.99, 1.95, 3.82], "largest_move_of_a_slab_atom_but_H_ang": 0.05, "bader_charge_e": -2.75, "atoms'_Hirshfeld_moments_muB": [0.0, 0.0, 0.0, 0.0, 0.0, 0.0], "moment_of_the_cell_muB": 2.5, "work_function_eV": 4.22, "binding_within_the_cluster_lifted_off_and_frozen_eV": 11.39, "binding_of_that_frozen_cluster_to_the_slab_eV": 12.14, "distance_to_its_periodic_image_ang": 5.9, "atoms_from_its_middle_ang": ["Cu -1.25 1.30 -0.28", "Cu 0.94 2.59 -0.33", "Cu 1.02 0.00 -0.32", "Cu -1.25 -1.31 -0.28", "Cu 0.94 -2.59 -0.33", "Cu -0.41 0.00 1.54"], "nearest_slab_atoms_ang": ["Ti -0.62 0.00 -2.30", "Ti 1.95 1.48 -2.31", "Ti 1.95 -1.48 -2.31", "Ti -0.63 2.96 -2.28", "Ti -0.63 -2.96 -2.28", "Ti -3.18 1.49 -2.25", "Ti -3.18 -1.49 -2.25", "Ti 1.95 -4.46 -2.23", "Ti 1.95 4.46 -2.23", "N 0.24 1.50 -3.40", "N 0.24 -1.50 -3.40"]}}, "lone_adatom": {"binding_against_the_free_atom_eV": {"PBEsol": 3.85, "r²SCAN+rVV10": 3.82, "RPBE": 3.1}, "in_PBEsol": {"each_atom's_nearest_in_the_slab_ang": ["Ti 2.54, Ti 2.54, Ti 2.55"], "heights_over_the_clean_slab's_highest_atom_but_H_ang": [1.86], "largest_move_of_a_slab_atom_but_H_ang": 0.01, "bader_charge_e": -0.66, "atoms'_Hirshfeld_moments_muB": [0.1], "moment_of_the_cell_muB": 5.9, "work_function_eV": 4.43}}, "free_atom's_unpaired_electrons": {"PBEsol": 1.0, "r²SCAN+rVV10": 1.0, "RPBE": 1.0}, "bulk_metal_cohesive_energy_eV": {"PBEsol": 4.08, "r²SCAN+rVV10": 4.14, "RPBE": 3.04}, "clean_slab_in_PBEsol": {"work_function_eV": 4.6}, "other_runs": "Those of the lone adatom, the clean slab and the other references are in this pair's record of two atoms, and each smaller cluster's in its own.", "notes_on_the_results": {"doubts": ["With 5 and 6 Cu a learned potential gave a lower structure that came too near its periodic image, such as an endless chain, so a larger cell may hold a lower and longer shape.", "The program questioned the state or energy of the lone adatom in PBEsol (unconfirmed_state), the heaped cluster of 5 in r²SCAN+rVV10 (unconfirmed_state) and the heaped cluster of 5 in RPBE (unconfirmed_state).", "The clean slab is magnetic in PBEsol, r²SCAN+rVV10 and RPBE, which may be an artefact, and the energies there include whatever of that magnetism the metal quenches."]}, "run_times": ["relaxations with a learned potential, and not DFT, 5 runs (102 atoms): 1 to 22 s each on one shared H100.", "search for a cluster's structures on the learned potential PET-MAD-S v1.6.0 (102 atoms): 391 s on 8 vCPUs (AMD EPYC).", "search for a cluster's structures on the learned potential PET-OMat-S v1.0.0 (102 atoms): 328 s on 8 vCPUs (AMD EPYC).", "PBEsol points of a first look at a cluster, in the DFT code, 11 runs (102 atoms): 91 to 166 s each on 16 vCPUs (AMD EPYC).", "PBEsol points of a first look at a cluster (first steps chosen on PET-MAD-S v1.6.0, corrected to them), in the DFT code, 9 runs (102 atoms): 97 to 209 s each on 16 vCPUs (AMD EPYC).", "PBEsol points of a first look at a cluster (first steps chosen on PET-OMat-S v1.0.0, corrected to them), in the DFT code, 4 runs (102 atoms): 123 to 167 s each on 16 vCPUs (AMD EPYC).", "PBEsol points that relax a cluster, in the DFT code, 2 runs (102 atoms): 47 to 105 s each on 16 vCPUs (AMD EPYC).", "PBEsol points that relax a cluster (first steps chosen on PET-OMat-S v1.0.0, corrected to them), in the DFT code (102 atoms): 203 s on 16 vCPUs (AMD EPYC).", "PBEsol points that relax a cluster, with the search for lower states (first steps chosen on PET-MAD-S v1.6.0, corrected to them), in the DFT code, 3 runs (102 atoms): 262 to 334 s each on 32 vCPUs (AMD EPYC).", "PBEsol points that relax a cluster, with the search for lower states, in the DFT code (102 atoms): 391 s on 32 vCPUs (AMD EPYC).", "r²SCAN+rVV10 points that relax a cluster, with the search for lower states (first steps chosen on PET-MAD-S v1.6.0, corrected to them), in the DFT code (102 atoms): 1,061 s on 32 vCPUs (AMD EPYC).", "RPBE points that relax a cluster, with the search for lower states (first steps chosen on PET-MAD-S v1.6.0, corrected to them), in the DFT code (102 atoms): 432 s on 32 vCPUs (AMD EPYC).", "PBEsol single points of a cluster lifted off its slab, with the search for lower states, in the DFT code, 2 runs (6 atoms): 16 to 21 s each on 8 vCPUs (AMD EPYC).", "r²SCAN+rVV10 points that relax a cluster, with the search for lower states, in the DFT code (102 atoms): 804 s on 32 vCPUs (AMD EPYC).", "RPBE points that relax a cluster, with the search for lower states, in the DFT code (102 atoms): 420 s on 32 vCPUs (AMD EPYC)."]}